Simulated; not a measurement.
{"formula": "Ti6Sn2C", "space_group": "P-3m1", "property": "magnetic ground state among collinear orders", "method": {"name": "r²SCAN", "program": "dft", "known_error": "On metals with no moment on V to Ni or in an f shell in our tests, it told rightly whether a magnet has a net moment or is an antiferromagnet in 4 of 7, gave moments to 7 of 18 that have no magnetic order, and made weak magnets' moments several times too large. Its competing phases and elements may have used one too. Put on one zero, their energies agreed within 0.13 meV per atom in nine of ten, but about one magnetic run in fifty ended in another state."}, "notes": ["The moments are spins alone, and a site's is that within a sphere whose radius is about 0.4 of its atom's shortest bond.", "The values with spin–orbit coupling rest on a further run, with no atom moved and the spins started along c. All the others leave it out."], "caution": "Some of these results are doubtful; see the notes after them.", "values": {"magnetic_order": "antiferromagnetic", "kind_of_order_is_decided_in_this_method": false, "net_moment_μB_per_formula_unit": 0.0, "site_moments_μB": {"Ti": [0.27, -0.27]}, "with_spin_orbit": {"sizes_of_spin_moments_μB": {"Ti": 0.27}}, "without_it_on_the_same_k_points": {"sizes_of_spin_moments_μB": {"Ti": 0.27}}, "list_of_orders": [{"order": "the ground state's order (spins opposed in all of the other Ti–Ti pairs at 2.91 Å and all of the bridged Ti–Ti pairs at 3.01 Å)", "energy_meV_per_magnetic_atom": -2.3}, {"order": "parallel spins", "energy_meV_per_magnetic_atom": 0}, {"order": "spins opposed in none of the other Ti–Ti pairs at 2.91 Å and all of the bridged Ti–Ti pairs at 3.01 Å", "energy_meV_per_magnetic_atom": 0.1}]}, "structure": {"cell": {"a": 5.928, "c": 4.868}, "sites": [["Ti", "6i", 0.1647, 0.8353, 0.2561], ["Sn", "2d", "1/3", "2/3", 0.7549], ["C", "1a", 0, 0, 0]], "relaxed_in": "r²SCAN", "starting_structure": "a guess, made by putting other elements into another crystal's structure, and relaxing or resizing it with learned potentials"}, "ground_state": {"method": "r²SCAN", "program": "dft", "energy_above_hull_meV_per_atom": 7}, "notes_on_the_results": {"notes": ["By their coarse meshes of k-points, the list's energies can be several meV off.", "Learned potentials relaxed some other structures of this formula and put them higher, and DFT didn't calculate them, so one may still be lower.", "The magnetic order is undecided, since the lowest states are too close to rank with confidence. One of them has a net moment of 2.2 μB per formula unit, and the values are for another. Spins are opposed in half of the Ti–Ti pairs at 2.92 Å and in half at 3.01 Å. The spins form alternating (001) layers, 2.5 Å apart. DFT often gives a metal weak moments that the real one lacks, so this one's may not be real.", "This is the lowest state found from 11 collinear starts. The list's distances and energies, per Ti, are from rougher runs with fewer k-points, on the structure relaxed from parallel spins. With the two compared states relaxed and with the full k-points, this state lies 3.3 meV per Ti below parallel spins. The list leaves out further states, from +0.7 up."]}}